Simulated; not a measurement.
{"formula": "V10Si6P", "space_group": "P-31m", "property": "Bader charges", "method": {"name": "r²SCAN, with Bader's analysis of the density", "program": "our DFT code", "known_error": "In our tests on over 100 crystals, our DFT code's and VASP's mean charges of an element differed by 0.01 e in the median, and by about 0.3 e at most, in perchlorates, where our DFT code's match a calculation with all the electrons."}, "notes": ["Sites are numbered by element in the order of the structure's list, and are given only where an element's atoms differ by 0.05 e or more.", "A Bader charge is not an oxidation state: in a salt it's usually smaller, and in an alloy it also counts how the atoms share the space.", "Our own script averages the atoms' charges, and gives any maximum of the density on a bond between two like atoms of a non-metal or metalloid to those atoms.", "Electrons between the atoms, as in an electride, count as an atom's unless the density has a maximum there."], "caution": "The crystal's structure or ground state is in some doubt; see the notes after the results.", "values": {"mean_charges_e": {"V": 0.88, "Si": -1.23, "P": -1.42}, "charges_of_unlike_sites_e": {"V1": 0.8, "V2": 0.8, "V3": 0.93}, "mean_basin_volumes_Å3": {"V": 10.2, "Si": 16.7, "P": 16.3}}, "structure": {"cell": {"a": 7.207, "c": 4.861}, "sites": [["V", "2c", "1/3", "2/3", 0], ["V", "2d", "1/3", "2/3", 0.5], ["V", "6k", 0.2578, 0, 0.2634], ["Si", "6k", 0.3972, 0, 0.7501], ["P", "1a", 0, 0, 0]], "relaxed_in": "r²SCAN", "starting_structure": "a guess, made by putting other elements into another crystal's structure, and relaxing or resizing it with learned potentials"}, "ground_state": {"method": "r²SCAN", "program": "our DFT code", "energy_above_hull_meV_per_atom": 0, "magnetic_order": "ferromagnetic", "kind_of_order_is_decided_in_this_method": false}, "notes_on_the_results": {"notes": ["The remaining notes are on the crystal's structure and ground state.", "The magnetic order is undecided, since the lowest states are too close to rank with confidence. DFT often gives a metal weak moments that the real one lacks, so this one's may not be real."]}, "run_times": {"this_property": ["Our DFT code, r²SCAN single point with Bader charges (17 atoms, 490 k-points, spin-polarised): 70 s on 16 vCPUs (AMD EPYC)."]}}